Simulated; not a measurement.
{"formula": "Sc2Cu4Be3", "space_group": "Fmmm", "property": "orbital make-up of the electronic states", "method": {"name": "r²SCAN, with Löwdin's projections of the states", "program": "our DFT code", "known_error": "In our tests on 61 crystals, our DFT code and VASP agreed within 0.05 eV on a centre and 1 point on a share nine times in ten, but another choice of orbitals often changes a share by 10 to 60% of itself, and typically moves a centre by 0.1 eV, or by 0.3 for an early metal's d and 0.7 for a metal's p."}, "notes": ["Our DFT code projects the states on free atoms' orbitals, made orthogonal by Löwdin's method, and our own script averages over energy, so counts and shares are approximate.", "A shell's centre is the mean energy of the middle 80% of its filled states, over all its element's atoms, and its marks are the means around their 10% and 90% points. Its count includes its share of the bonds, so a formally empty shell has one too.", "Energies are from the Fermi level, and states are counted down to −12 eV, or −17 for Sc 3d. A shell may have gaps between its marks, so its centre is a mean and needn't be a level. Weight in a distant band can pull a mark far out, and the centre too.", "Densities of states are of both spins, and are converged to about 5%, except beside narrow peaks and in dips. Those at the Fermi level are averaged over about 0.1 eV, so beside a steep edge they take in its tail.", "The d shell of Sc is wide enough to take in part of the neighbours' states, so its weight in the filled states and at the Fermi level can be too high."], "caution": "Some of these results are doubtful; see the notes after them.", "structure": {"cell": {"a": 4.607, "b": 8.196, "c": 11.934}, "sites": [["Sc", "8i", 0, 0, 0.3651], ["Cu", "16m", 0, 0.1677, 0.1638], ["Be", "4a", 0, 0, 0], ["Be", "8e", 0.25, 0.25, 0]], "relaxed_in": "r²SCAN", "starting_structure": "a guess, made by putting other elements into another crystal's structure, and relaxing or resizing it with learned potentials"}, "values": {"filled_shells": {"Sc 3d": {"electrons_per_atom": 1.9, "centre_eV": -1.95, "lower_mark_eV": -4.9, "upper_mark_eV": -0.2}, "Cu 3d": {"electrons_per_atom": 9.7, "centre_eV": -3.4, "lower_mark_eV": -4.3, "upper_mark_eV": -2.4}}, "states_at_the_fermi_level_per_eV_per_atom": 0.51, "mean_states_per_eV_per_atom_in_ranges_from_the_fermi_level": {"−1.5 to 0 eV": 0.47, "−0.3 to 0 eV": 0.58, "0 to 0.3 eV": 0.44, "0 to 1.5 eV": 0.32}, "shares_at_the_fermi_level_percent": {"Sc 3d": 39, "Cu 3d": 11, "the rest": 50}, "states_at_the_fermi_level_per_eV_per_atom_of_its_element": {"Sc 3d": 0.89, "Cu 3d": 0.13}}, "ground_state": {"method": "r²SCAN", "program": "our DFT code", "energy_above_hull_meV_per_atom": 0, "magnetic_order": "none"}, "notes_on_the_results": {"notes": ["Within 1.5 eV of the Fermi level the density of states, per eV and atom and averaged over about 0.1 eV, is highest (0.59) at −0.15 eV. Within 1.5 eV of the Fermi level it is lowest (0.24) at +1.05 eV.", "The rest of the states lies in shells that aren't named, such as most elements' outer s, or in no orbital, as between the atoms. At the Fermi level it is so large that the named shells are a poor description. Most metals' empty p shells aren't projected on, so their neighbours' counts and shares take in part of that weight."]}, "run_times": {"this_property": ["Our DFT code, r²SCAN single point with density of states (9 atoms, 9×9×9 k-mesh, 17×17×17 k-mesh for the density of states): 34 s on 16 vCPUs (Intel Xeon)."]}}